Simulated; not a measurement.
{"subject": "Diffusion of Al along the Σ11 (332)[1-10] symmetric tilt boundary of Cu (fcc)", "series": ["Solutes and the host's own atoms diffusing along the Σ11 (332)[1-10] symmetric tilt boundary of Cu (fcc), in which the moving element changes", "Diffusion of Al along grain boundaries of Cu (fcc), in which the boundary changes", "Diffusion of Al along the Σ11 (332)[1-10] symmetric tilt boundary of metals, in which the host changes"], "method": "Plane-wave PAW r²SCAN, at a cutoff of 450 eV, with no spin–orbit coupling, zero-point energy, tunnelling or entropy. The periodic cell has 248 sites and one defect, 10.1 Å from its images. Its size is fixed, as are the atoms at its second boundary, 12.1 Å away. The perfect crystal's cell has 108 sites, and meshes that are about as dense. A learned potential proposed the defect's forms and the hops between them, some of several atoms at once, within about 4.5 Å of the boundary. An optimiser of ours then relaxed on r²SCAN's forces the forms that might be lowest, and the forms and saddles of the lowest routes, aiming at 0.03 eV/Å, on 4 k-points and with a Gaussian smearing of 0.25 eV. Those runs had no spin. It passed by those of the host's hops that the potential, corrected by the case's DFT results, put about 0.3 eV or more under their route's top. Hops in which atoms pass from site to site in a ring round the cell were left out. Each relaxed hop was traced from end to end, in steps that move no atom by more than about 1 Å, so a short one may have no points but its ends and its top. No frequencies were calculated. Each energy is a single point on 21 k-points, with a search for lower electronic states, extrapolated from a smearing of 0.15 eV. There the program solves a few k-points and interpolates to the rest, and the search's trials take a coarser mesh. The other methods are such single points on r²SCAN's deciding structures, on 21 k-points, scaled to their own volume of Cu: PBEsol (360 eV, lengths × 0.9964) and RPBE (360 eV, lengths × 1.0269). Lengths, charges and moments are r²SCAN's. A route is a chain of hops that carries Al on without end, at least partly along the named direction, and its migration barrier is its highest point over that defect's lowest form. A guest and its vacancy or extra atom travel together, within about half the cell's width, so routes on which they part are left out. Each activation energy counts from the lowest state in its own cell, so where the boundary binds the mover it can have a higher one than the crystal and still carry more. An activation energy adds the cost of forming that defect from the lowest state of Al in the same cell, with the host's atoms taken from or given to the perfect crystal.", "known_errors": "In random cases without a gap, a second search, twice as hard and on another potential, changed the easiest direction's value by 0.03 eV on average (2% of the mean value), and by over 0.1 eV in 4 of 32, and the other direction's by 0.02 eV on average (1% of the mean value), and by over 0.1 eV in 3 of 32. In tests, mostly of metals' grain boundaries, a new search in a cell of about twice the area changed the easiest direction's value by 0.15 eV on average (8% of the mean value), and by over 0.1 eV in 7 of 12, and the other direction's by 0.13 eV on average (6% of the mean value), and by over 0.1 eV in 3 of 11. One ordered boundary or interface at 0 K isn't a real one, which is more disordered and has many routes.", "lab_check": "This sort missed its lab check, of activation energies in metals. Differences between guests in one metal were off by 0.41 eV, or 148% of their measured size. Differences between metals' self-diffusion were off by 0.50 eV, or 54% of their measured size. Most guests' measurements are of the triple product, which includes segregation, and were compared with the route's top over the guest in the perfect crystal. The median of three of our higher-energy boundaries stood for a polycrystal. Each was taken in its easiest direction, though a real polycrystal needs the harder ones too.", "clean_boundary": {"method": "r²SCAN", "crystal": "fcc", "sigma": 11, "disorientation_deg": 50.48, "energy_J_m2": 0.771, "excess_volume_A": 0.24, "work_of_separation_J_m2": 2.65, "roomiest_hole_radius_A": 2.02, "roomiest_hole_radius_in_the_bulk_A": 1.79, "repeat_in_coincidence_cells": 1, "found_by": "A search of 1,352 trials on interatomic potentials, ranked by the learned PET-MAD, varied the grains' slide, the boundary's number of atoms and its repeat, at the crystal's composition. r²SCAN relaxed the lowest candidates, and this is the lowest of those that ended soundly, or the simplest that ties with it."}, "doubts": ["Some of these results are doubtful; see the notes after them."], "in_the_perfect_crystal": [{"defect": "Al on a site", "searched": {"PET-MAD": {"starts": 5, "forms": 1}, "r²SCAN": {"forms": 1}}, "forms": [{"form": "A", "Al": {"neighbours_A": {"Cu": [2.54, 2.54, 2.54, 2.54, 2.54, 2.54, 2.54, 2.55, 2.55, 2.55, 2.55, 2.55]}, "next_atom_beyond_those_A": 3.58, "Voronoi_volume_A3": 11.7, "from_the_nearest_Cu_site_A": 0.0, "Bader_charge_e": 1.75}, "over_the_lowest_form_eV": {"r²SCAN": 0.0}}], "lowest_form_over_the_lowest_state_of_Al_here_eV": {"r²SCAN": 0.0, "PBEsol": 0.0, "RPBE": 0.0}}, {"defect": "Al in place of Cu, with one Cu vacancy", "searched": {"PET-MAD": {"starts": 20, "forms": 8, "paths": 22}, "r²SCAN": {"forms": 8, "paths": 2, "further_tops_looked_at": 5}}, "forms": [{"form": "A", "Al": {"neighbours_A": {"Cu": [2.51, 2.51, 2.51, 2.51, 2.53, 2.53, 2.57, 2.57, 2.57, 2.57, 2.6]}, "next_atom_beyond_those_A": 3.49, "Voronoi_volume_A3": 12.6, "from_the_nearest_Cu_site_A": 0.07, "Bader_charge_e": 1.7}, "emptiest_Cu_site_before_it_was_emptied": {"neighbours_A": {"Cu": [2.53, 2.53, 2.53, 2.53, 2.53, 2.53, 2.53, 2.53, 2.53, 2.53, 2.53, 2.53]}, "next_atom_beyond_those_A": 3.58, "Voronoi_volume_A3": 11.4}, "nearest_atom_to_that_site_now_A": 2.46, "Al_to_that_A": 2.46, "over_the_lowest_form_eV": {"r²SCAN": 0.0}}, {"form": "B", "Al": {"neighbours_A": {"Cu": [2.54, 2.54, 2.54, 2.54, 2.54, 2.54, 2.54, 2.54, 2.55, 2.55, 2.55, 2.55]}, "next_atom_beyond_those_A": 3.58, "Voronoi_volume_A3": 11.6, "from_the_nearest_Cu_site_A": 0.02, "Bader_charge_e": 1.76}, "emptiest_Cu_site_before_it_was_emptied": {"neighbours_A": {"Cu": [2.53, 2.53, 2.53, 2.53, 2.53, 2.53, 2.53, 2.53, 2.53, 2.53, 2.53, 2.53]}, "next_atom_beyond_those_A": 3.58, "Voronoi_volume_A3": 11.4}, "nearest_atom_to_that_site_now_A": 2.49, "Al_to_that_A": 3.56, "over_the_lowest_form_eV": {"r²SCAN": 0.02}}], "lowest_form_over_the_lowest_state_of_Al_here_eV": {"r²SCAN": 1.13, "PBEsol": 1.2, "RPBE": 0.98}, "main_hops": [{"hop": 1, "between_forms": ["A", "A"], "atoms_that_move_A": [["Al", 2.38]], "Al_at_the_top": {"neighbours_A": {"Cu": [2.35, 2.35, 2.35, 2.35, 2.73, 2.73, 2.73, 2.73]}, "next_atom_beyond_those_A": 3.31, "Voronoi_volume_A3": 14.5, "Bader_charge_e": 1.72}, "top_over_its_two_ends_eV": {"r²SCAN": [0.68, 0.68]}, "top_over_the_lowest_form_eV": {"r²SCAN": 0.68}}, {"hop": 2, "between_forms": ["A", "B"], "atoms_that_move_A": [["Cu", 2.46]], "Cu_at_the_top": {"neighbours_A": {"Cu": [2.33, 2.34, 2.35, 2.35, 2.7, 2.72, 2.74], "Al": [2.7]}, "next_atom_beyond_those_A": 3.3, "Voronoi_volume_A3": 14.4, "Bader_charge_e": 0.02}, "top_over_its_two_ends_eV": {"r²SCAN": [0.76, 0.74]}, "top_over_the_lowest_form_eV": {"r²SCAN": 0.76}}], "lowest_route_in_any_direction": {"hops_in_a_repeat": 7, "repeat_A": 2.53, "highest_hop": 2, "migration_barrier_eV": {"r²SCAN": 0.76, "PBEsol": 0.78, "RPBE": 0.65}}}, {"defect": "Al as an interstitial, or on a site beside an interstitial Cu atom", "not_calculated": "The learned potential put this defect's forms, and any routes that it found, over 1 eV above another's."}], "at_the_boundary": [{"defect": "Al on a site", "searched": {"PET-MAD": {"starts": 27, "forms": 11}, "r²SCAN": {"forms": 5}}, "forms": [{"form": "A", "Al": {"height_A": 1.45, "neighbours_A": {"Cu": [2.52, 2.52, 2.54, 2.54, 2.59, 2.59, 2.62, 2.62, 2.72, 2.72, 2.86, 2.91, 3.1]}, "next_atom_beyond_those_A": 3.58, "Voronoi_volume_A3": 13.2, "from_the_nearest_Cu_site_A": 0.07, "Bader_charge_e": 1.53}, "over_the_lowest_form_eV": {"r²SCAN": 0.0}}, {"form": "B", "Al": {"height_A": 1.41, "neighbours_A": {"Cu": [2.47, 2.47, 2.48, 2.52, 2.52, 2.54, 2.54, 2.58, 2.6, 2.6, 2.67, 2.68]}, "next_atom_beyond_those_A": 3.52, "Voronoi_volume_A3": 11.8, "from_the_nearest_Cu_site_A": 0.02, "Bader_charge_e": 1.73}, "over_the_lowest_form_eV": {"r²SCAN": 0.09}}], "lowest_form_over_the_lowest_state_of_Al_here_eV": {"r²SCAN": 0.0, "PBEsol": 0.0, "RPBE": 0.0}}, {"defect": "Al in place of Cu, with one Cu vacancy", "searched": {"PET-MAD": {"starts": 270, "forms": 233, "paths": 368}, "r²SCAN": {"forms": 11, "paths": 11, "further_tops_looked_at": 7}}, "forms": [{"form": "A", "Al": {"height_A": 0.2, "neighbours_A": {"Cu": [2.59, 2.6, 2.6, 2.67, 2.67, 2.7, 2.7, 2.75, 2.75, 2.95, 2.95, 3.18]}, "next_atom_beyond_those_A": 3.26, "Voronoi_volume_A3": 15.2, "from_the_nearest_Cu_site_A": 0.94, "Bader_charge_e": 1.35}, "emptiest_Cu_site_before_it_was_emptied": {"height_A": 0.59, "neighbours_A": {"Cu": [2.35, 2.4, 2.42, 2.42, 2.46, 2.46, 2.51, 2.51, 2.53, 2.53]}, "next_atom_beyond_those_A": 3.18, "Voronoi_volume_A3": 11.5}, "nearest_atom_to_that_site_now_A": 1.53, "Al_to_that_A": 1.53, "over_the_lowest_form_eV": {"r²SCAN": 0.0}}, {"form": "B", "Al": {"height_A": 0.98, "neighbours_A": {"Cu": [2.35, 2.47, 2.5, 2.5, 2.55, 2.58, 2.61, 2.66, 2.66, 2.67, 2.9]}, "next_atom_beyond_those_A": 3.41, "Voronoi_volume_A3": 12.8, "from_the_nearest_Cu_site_A": 0.1, "Bader_charge_e": 1.64}, "emptiest_Cu_site_before_it_was_emptied": {"height_A": 0.59, "neighbours_A": {"Cu": [2.35, 2.4, 2.42, 2.42, 2.46, 2.46, 2.51, 2.51, 2.53, 2.53]}, "next_atom_beyond_those_A": 3.18, "Voronoi_volume_A3": 11.5}, "nearest_atom_to_that_site_now_A": 1.59, "Al_to_that_A": 3.39, "host_atoms_well_off_their_sites": 1, "over_the_lowest_form_eV": {"r²SCAN": 0.19}}, {"form": "C", "Al": {"height_A": 0.61, "neighbours_A": {"Cu": [2.49, 2.51, 2.51, 2.53, 2.54, 2.55, 2.56, 2.59, 2.62, 2.62, 2.63]}, "next_atom_beyond_those_A": 3.48, "Voronoi_volume_A3": 12.6, "from_the_nearest_Cu_site_A": 0.06, "Bader_charge_e": 1.63}, "emptiest_Cu_site_before_it_was_emptied": {"height_A": 0.59, "neighbours_A": {"Cu": [2.35, 2.4, 2.42, 2.42, 2.46, 2.46, 2.51, 2.51, 2.53, 2.53]}, "next_atom_beyond_those_A": 3.18, "Voronoi_volume_A3": 11.5}, "nearest_atom_to_that_site_now_A": 1.64, "Al_to_that_A": 2.46, "host_atoms_well_off_their_sites": 1, "over_the_lowest_form_eV": {"r²SCAN": 0.21}}, {"form": "D", "Al": {"height_A": 0.57, "neighbours_A": {"Cu": [2.35, 2.38, 2.41, 2.42, 2.46, 2.48, 2.51, 2.56, 2.6]}, "next_atom_beyond_those_A": 2.92, "Voronoi_volume_A3": 12.1, "from_the_nearest_Cu_site_A": 0.06, "Bader_charge_e": 1.75}, "emptiest_Cu_site_before_it_was_emptied": {"height_A": 0.59, "neighbours_A": {"Cu": [2.35, 2.4, 2.42, 2.42, 2.46, 2.46, 2.51, 2.51, 2.53, 2.53]}, "next_atom_beyond_those_A": 3.18, "Voronoi_volume_A3": 11.5}, "nearest_atom_to_that_site_now_A": 1.59, "Al_to_that_A": 2.47, "host_atoms_well_off_their_sites": 1, "over_the_lowest_form_eV": {"r²SCAN": 0.3}}, {"form": "E", "Al": {"height_A": 0.58, "neighbours_A": {"Cu": [2.39, 2.42, 2.43, 2.45, 2.45, 2.47, 2.48, 2.52, 2.61]}, "next_atom_beyond_those_A": 3.33, "Voronoi_volume_A3": 13.0, "from_the_nearest_Cu_site_A": 0.19, "Bader_charge_e": 1.74}, "emptiest_Cu_site_before_it_was_emptied": {"height_A": 0.65, "neighbours_A": {"Cu": [2.49, 2.49, 2.51, 2.51, 2.53, 2.53, 2.56, 2.59, 2.59, 2.6, 2.61, 2.61]}, "next_atom_beyond_those_A": 3.6, "Voronoi_volume_A3": 11.8}, "nearest_atom_to_that_site_now_A": 2.33, "Al_to_that_A": 2.33, "over_the_lowest_form_eV": {"r²SCAN": 0.84}}, {"form": "F", "Al": {"height_A": 0.57, "neighbours_A": {"Cu": [2.37, 2.43, 2.44, 2.44, 2.46, 2.47, 2.55, 2.56, 2.57, 2.57]}, "next_atom_beyond_those_A": 3.12, "Voronoi_volume_A3": 11.9, "from_the_nearest_Cu_site_A": 0.04, "Bader_charge_e": 1.78}, "emptiest_Cu_site_before_it_was_emptied": {"height_A": 0.65, "neighbours_A": {"Cu": [2.49, 2.49, 2.51, 2.51, 2.53, 2.53, 2.56, 2.59, 2.59, 2.6, 2.61, 2.61]}, "next_atom_beyond_those_A": 3.6, "Voronoi_volume_A3": 11.8}, "nearest_atom_to_that_site_now_A": 2.39, "Al_to_that_A": 4.37, "over_the_lowest_form_eV": {"r²SCAN": 0.88}}], "lowest_form_over_the_lowest_state_of_Al_here_eV": {"r²SCAN": 0.51, "PBEsol": 0.5, "RPBE": 0.46}, "main_hops": [{"hop": 1, "between_forms": ["A", "B"], "atoms_that_move_A": [["Cu", 2.48], ["Cu", 0.89], ["Al", 0.84]], "Al_at_the_top": {"height_A": 0.8, "neighbours_A": {"Cu": [2.43, 2.52, 2.52, 2.56, 2.57, 2.61, 2.65, 2.66, 2.73, 2.75, 2.84]}, "next_atom_beyond_those_A": 3.18, "Voronoi_volume_A3": 13.4, "Bader_charge_e": 1.56}, "top_over_its_two_ends_eV": {"r²SCAN": [0.71, 0.51]}, "top_over_the_lowest_form_eV": {"r²SCAN": 0.71}}, {"hop": 2, "between_forms": ["B", "B"], "atoms_that_move_A": [["Al", 2.5], ["Cu", 1.69], ["Cu", 1.69]], "Al_at_the_top": {"height_A": 0.85, "neighbours_A": {"Cu": [2.34, 2.39, 2.43, 2.43, 2.47]}, "next_atom_beyond_those_A": 2.9, "Voronoi_volume_A3": 15.1, "Bader_charge_e": 1.62}, "top_over_its_two_ends_eV": {"r²SCAN": [0.52, 0.52]}, "top_over_the_lowest_form_eV": {"r²SCAN": 0.71}}, {"hop": 3, "between_forms": ["E", "C"], "atoms_that_move_A": [["Al", 2.27]], "Al_at_the_top": {"height_A": 0.58, "neighbours_A": {"Cu": [2.33, 2.33, 2.37, 2.4, 2.57, 2.62, 2.75, 2.77, 2.78]}, "next_atom_beyond_those_A": 3.12, "Voronoi_volume_A3": 13.7, "Bader_charge_e": 1.73}, "top_over_its_two_ends_eV": {"r²SCAN": [0.14, 0.78]}, "top_over_the_lowest_form_eV": {"r²SCAN": 0.98}}, {"hop": 4, "between_forms": ["B", "one that isn't listed"], "atoms_that_move_A": [["Cu", 2.45], ["Cu", 1.57]], "Cu_at_the_top": {"height_A": 0.63, "neighbours_A": {"Cu": [2.35, 2.46, 2.46, 2.54, 2.7, 2.88, 2.96], "Al": [2.41]}, "next_atom_beyond_those_A": 3.09, "Voronoi_volume_A3": 14.9, "Bader_charge_e": -0.19}, "top_over_the_lowest_form_eV": {"r²SCAN": 1.06}}, {"hop": 5, "between_forms": ["E", "one that isn't listed"], "atoms_that_move_A": [["Cu", 2.32], ["Cu", 1.54]], "Cu_at_the_top": {"height_A": 0.6, "neighbours_A": {"Cu": [2.38, 2.38, 2.47, 2.47, 2.53, 2.67]}, "next_atom_beyond_those_A": 2.94, "Voronoi_volume_A3": 14.8, "Bader_charge_e": 0.06}, "top_over_the_lowest_form_eV": {"r²SCAN": 1.07}}, {"hop": 6, "between_forms": ["F", "one that isn't listed"], "atoms_that_move_A": [["Cu", 2.37], ["Cu", 1.54]], "Cu_at_the_top": {"height_A": 0.59, "neighbours_A": {"Cu": [2.37, 2.38, 2.46, 2.47, 2.51, 2.7, 2.95]}, "next_atom_beyond_those_A": 3.04, "Voronoi_volume_A3": 14.9, "Bader_charge_e": 0.07}, "top_over_the_lowest_form_eV": {"r²SCAN": 1.11}}, {"hop": 7, "between_forms": ["F", "D"], "atoms_that_move_A": [["Cu", 2.38], ["Cu", 0.83]], "Cu_at_the_top": {"height_A": 0.58, "neighbours_A": {"Cu": [2.31, 2.33, 2.36, 2.38, 2.56, 2.62, 2.64, 2.76, 2.77]}, "next_atom_beyond_those_A": 3.06, "Voronoi_volume_A3": 13.4, "Bader_charge_e": 0.02}, "top_over_its_two_ends_eV": {"r²SCAN": [0.27, 0.84]}, "top_over_the_lowest_form_eV": {"r²SCAN": 1.14}}], "lowest_route_along_[1-10]": {"hops_in_a_repeat": 3, "repeat_A": {"[1-10]": 2.53, "[11-3]": 0.0}, "highest_hop": 2, "migration_barrier_eV": {"r²SCAN": 0.71, "PBEsol": 0.76, "RPBE": 0.58}}, "lowest_route_along_[11-3]": {"hops_in_a_repeat": 22, "repeat_A": {"[1-10]": 0.0, "[11-3]": 11.86}, "highest_hop": 7, "migration_barrier_eV": {"r²SCAN": 1.14, "PBEsol": 1.21, "RPBE": 0.9}}}, {"defect": "Al as an interstitial, or on a site beside an interstitial Cu atom", "searched": {"PET-MAD": {"starts": 179, "forms": 33, "paths": 228}, "r²SCAN": {"forms": 11, "paths": 6, "further_tops_looked_at": 1}}, "forms": [{"form": "A", "Al": {"height_A": 1.5, "neighbours_A": {"Cu": [2.51, 2.52, 2.53, 2.53, 2.58, 2.59, 2.61, 2.62, 2.72, 2.78, 2.84, 2.96, 3.17]}, "next_atom_beyond_those_A": 3.55, "Voronoi_volume_A3": 13.3, "from_the_nearest_Cu_site_A": 0.02, "Bader_charge_e": 1.55}, "Cu_atom_farthest_off_a_site": {"height_A": 0.48, "neighbours_A": {"Cu": [2.28, 2.29, 2.29, 2.31, 2.31, 2.32, 2.37, 2.39]}, "next_atom_beyond_those_A": 3.21, "Voronoi_volume_A3": 10.8, "from_the_nearest_Cu_site_A": 1.97}, "Al_to_that_A": 4.11, "host_atoms_well_off_their_sites": 1, "over_the_lowest_form_eV": {"r²SCAN": 0.0}}, {"form": "B", "Al": {"height_A": 0.53, "neighbours_A": {"Cu": [2.53, 2.53, 2.56, 2.57, 2.59, 2.6, 2.61, 2.62, 2.72, 2.73, 2.75, 2.77, 3.1]}, "next_atom_beyond_those_A": 3.55, "Voronoi_volume_A3": 13.0, "from_the_nearest_Cu_site_A": 0.18, "Bader_charge_e": 1.56}, "Cu_atom_farthest_off_a_site": {"height_A": 0.48, "neighbours_A": {"Cu": [2.28, 2.28, 2.3, 2.31, 2.31, 2.33, 2.37, 2.41]}, "next_atom_beyond_those_A": 3.1, "Voronoi_volume_A3": 10.8, "from_the_nearest_Cu_site_A": 1.92}, "Al_to_that_A": 3.1, "host_atoms_well_off_their_sites": 1, "over_the_lowest_form_eV": {"r²SCAN": 0.04}}, {"form": "C", "Al": {"height_A": 0.58, "neighbours_A": {"Cu": [2.5, 2.51, 2.53, 2.53, 2.58, 2.58, 2.6, 2.61, 2.61, 2.67, 2.67, 2.68]}, "next_atom_beyond_those_A": 3.62, "Voronoi_volume_A3": 12.3, "from_the_nearest_Cu_site_A": 0.09, "Bader_charge_e": 1.62}, "Cu_atom_farthest_off_a_site": {"height_A": 0.49, "neighbours_A": {"Cu": [2.27, 2.29, 2.29, 2.3, 2.31, 2.31, 2.38, 2.39]}, "next_atom_beyond_those_A": 3.22, "Voronoi_volume_A3": 10.8, "from_the_nearest_Cu_site_A": 1.97}, "Al_to_that_A": 5.47, "host_atoms_well_off_their_sites": 1, "over_the_lowest_form_eV": {"r²SCAN": 0.07}}, {"form": "D", "Al": {"height_A": 1.44, "neighbours_A": {"Cu": [2.47, 2.49, 2.5, 2.52, 2.52, 2.53, 2.53, 2.55, 2.59, 2.62, 2.62, 2.64]}, "next_atom_beyond_those_A": 3.52, "Voronoi_volume_A3": 11.7, "from_the_nearest_Cu_site_A": 0.04, "Bader_charge_e": 1.76}, "Cu_atom_farthest_off_a_site": {"height_A": 0.48, "neighbours_A": {"Cu": [2.28, 2.28, 2.3, 2.31, 2.31, 2.32, 2.37, 2.39]}, "next_atom_beyond_those_A": 3.2, "Voronoi_volume_A3": 10.8, "from_the_nearest_Cu_site_A": 1.96}, "Al_to_that_A": 4.38, "host_atoms_well_off_their_sites": 1, "over_the_lowest_form_eV": {"r²SCAN": 0.1}}, {"form": "E", "Al": {"height_A": 1.23, "neighbours_A": {"Cu": [2.35, 2.42, 2.45, 2.47, 2.48, 2.52, 2.55, 2.56, 2.66, 2.66, 2.77]}, "next_atom_beyond_those_A": 3.38, "Voronoi_volume_A3": 12.2, "from_the_nearest_Cu_site_A": 0.22, "Bader_charge_e": 1.79}, "Cu_atom_farthest_off_a_site": {"height_A": 0.5, "neighbours_A": {"Cu": [2.27, 2.28, 2.28, 2.32, 2.35, 2.35, 2.44], "Al": [2.35]}, "next_atom_beyond_those_A": 3.06, "Voronoi_volume_A3": 10.8, "from_the_nearest_Cu_site_A": 1.87}, "Al_to_that_A": 2.35, "host_atoms_well_off_their_sites": 1, "over_the_lowest_form_eV": {"r²SCAN": 0.17}}, {"form": "F", "Al": {"height_A": 0.48, "neighbours_A": {"Cu": [2.29, 2.31, 2.32, 2.33, 2.34, 2.35, 2.39, 2.42]}, "next_atom_beyond_those_A": 3.18, "Voronoi_volume_A3": 11.1, "from_the_nearest_Cu_site_A": 1.96, "Bader_charge_e": 1.85}, "over_the_lowest_form_eV": {"r²SCAN": 0.4}}], "lowest_form_over_the_lowest_state_of_Al_here_eV": {"r²SCAN": 0.76, "PBEsol": 0.8, "RPBE": 0.68}, "main_hops": [{"hop": 1, "between_forms": ["F", "F"], "atoms_that_move_A": [["Al", 2.53]], "Al_at_the_top": {"height_A": 0.51, "neighbours_A": {"Cu": [2.18, 2.21, 2.31, 2.45, 2.45, 2.48, 2.49]}, "next_atom_beyond_those_A": 2.83, "Voronoi_volume_A3": 11.6, "Bader_charge_e": 1.84}, "top_over_its_two_ends_eV": {"r²SCAN": [0.3, 0.3]}, "top_over_the_lowest_form_eV": {"r²SCAN": 0.7}}, {"hop": 2, "between_forms": ["one that isn't listed", "one that isn't listed"], "atoms_that_move_A": [["Al", 2.09], ["Cu", 1.93], ["Cu", 1.88], ["Cu", 1.41], ["Cu", 1.28]], "Al_at_the_top": {"height_A": 1.57, "neighbours_A": {"Cu": [2.32, 2.35, 2.38, 2.39, 2.46, 2.52, 2.65, 2.66, 2.83]}, "next_atom_beyond_those_A": 2.94, "Voronoi_volume_A3": 12.3, "Bader_charge_e": 1.72}, "top_over_the_lowest_form_eV": {"r²SCAN": 1.3}}, {"hop": 3, "between_forms": ["D", "E"], "atoms_that_move_A": [["Al", 2.47], ["Cu", 2.41], ["Cu", 2.14], ["Cu", 2.0]], "Al_at_the_top": {"height_A": 1.46, "neighbours_A": {"Cu": [2.35, 2.39, 2.39, 2.41, 2.41, 2.41, 2.51, 2.53, 2.54]}, "next_atom_beyond_those_A": 2.94, "Voronoi_volume_A3": 11.6, "Bader_charge_e": 1.79}, "top_over_its_two_ends_eV": {"r²SCAN": [1.22, 1.16]}, "top_over_the_lowest_form_eV": {"r²SCAN": 1.32}}], "lowest_route_along_[1-10]": {"hops_in_a_repeat": 1, "repeat_A": {"[1-10]": 2.53, "[11-3]": 0.0}, "highest_hop": 1, "migration_barrier_eV": {"r²SCAN": 0.7, "PBEsol": 0.68, "RPBE": 0.53}}, "lowest_route_along_[11-3]": {"hops_in_a_repeat": 18, "repeat_A": {"[1-10]": 0.0, "[11-3]": 11.86}, "highest_hop": 3, "migration_barrier_eV": {"r²SCAN": 1.32, "PBEsol": 1.32, "RPBE": 1.06}}}], "result": {"in the perfect crystal": {"carried_in_r²SCAN_by": "Al in place of Cu, with one Cu vacancy", "activation_energy_eV": {"r²SCAN": 1.88, "PBEsol": 1.98, "RPBE": 1.63}}, "along [1-10]": {"carried_in_r²SCAN_by": "Al in place of Cu, with one Cu vacancy", "activation_energy_eV": {"r²SCAN": 1.22, "PBEsol": 1.27, "RPBE": 1.03}}, "along [11-3]": {"carried_in_r²SCAN_by": "Al in place of Cu, with one Cu vacancy", "activation_energy_eV": {"r²SCAN": 1.65, "PBEsol": 1.71, "RPBE": 1.35}}, "segregation_energy_eV_negative_if_bound": {"r²SCAN": -0.12, "PBEsol": -0.16, "RPBE": -0.07}, "easiest_top_over_the_lowest_state_in_the_perfect_crystal_eV": {"r²SCAN": 1.11, "PBEsol": 1.1, "RPBE": 0.96}, "easiest_direction_less_the_perfect_crystal_eV": {"r²SCAN": -0.66, "PBEsol": -0.71, "RPBE": -0.6}, "agreement": "The methods agree on the sign. In r²SCAN, PBEsol and RPBE the activation energy is lower along the boundary. They span 0.11 eV, or 15% of the largest.", "with_the_segregation_energy_counted": {"about": "That difference plus the segregation energy is the change in the activation energy of the flux of Al, while it's dilute and in equilibrium with the perfect crystal. A strongly bound one soon fills its sites, and then gains less.", "easiest_direction_less_the_perfect_crystal_eV": {"r²SCAN": -0.78, "PBEsol": -0.88, "RPBE": -0.67}, "agreement": "The methods agree on the sign. In r²SCAN, PBEsol and RPBE that flux has a lower activation energy along the boundary. They span 0.21 eV, or 24% of the largest."}, "log10_rates": {"about": "The common logarithm of (kT/h) exp(−E/kT), per second, with that activation energy as E. The prefactor is assumed, and entropies and correlation are left out, so it may be off by a few powers of ten.", "at_100_C": {"easiest direction": {"r²SCAN": -3.6, "PBEsol": -4.3, "RPBE": -1.0, "spread": 3.3}, "perfect crystal": {"r²SCAN": -12.5, "PBEsol": -13.9, "RPBE": -9.1, "spread": 4.8}}, "at_400_C": {"easiest direction": {"r²SCAN": 4.0, "PBEsol": 3.6, "RPBE": 5.4, "spread": 1.8}, "perfect crystal": {"r²SCAN": -0.9, "PBEsol": -1.7, "RPBE": 0.9, "spread": 2.6}}}}, "structures": {"of": "Al in place of Cu, with one Cu vacancy, at the boundary, relaxed in r²SCAN", "cell_A": [[10.1135, 0.0, 0.0], [5.0567, 11.8591, 0.0], [0.0, 0.0, 24.1077]], "boundary_at_z_A": 12.05, "symbols": "Cu Cu Cu Cu Cu Cu Cu Cu Cu Cu Cu Cu Cu Cu Cu Cu Cu Cu Cu Cu Cu Cu Cu Cu Cu Cu Cu Cu Cu Cu Cu Cu Cu Cu Cu Cu Cu Cu Cu Cu Cu Cu Cu Cu Cu Cu Cu Cu Cu Cu Cu Cu Cu Cu Cu Cu Cu Cu Cu Cu Cu Cu Cu Cu Cu Cu Cu Cu Cu Cu Cu Cu Cu Cu Cu Cu Cu Cu Cu Cu Cu Cu Cu Cu Cu Cu Cu Cu Cu Cu Cu Cu Cu Cu Cu Cu Cu Cu Cu Cu Cu Cu Cu Cu Cu Cu Cu Cu Cu Cu Cu Cu Cu Cu Cu Cu Cu Cu Cu Cu Cu Cu Cu Cu Cu Cu Cu Cu Cu Cu Cu Cu Cu Cu Cu Cu Cu Cu Cu Cu Cu Cu Cu Cu Cu Cu Cu Cu Cu Cu Cu Cu Cu Cu Cu Cu Cu Cu Cu Cu Cu Cu Cu Cu Cu Cu Cu Cu Cu Cu Cu Cu Cu Cu Cu Cu Cu Cu Cu Cu Cu Cu Cu Cu Cu Cu Cu Cu Cu Cu Cu Cu Cu Cu Cu Cu Cu Cu Cu Cu Cu Cu Cu Cu Cu Cu Cu Cu Cu Cu Cu Cu Cu Cu Cu Cu Cu Cu Cu Cu Cu Cu Cu Cu Cu Cu Cu Cu Cu Cu Cu Cu Cu Cu Cu Cu Cu Cu Cu Cu Cu Cu Cu Cu Cu Cu Al", "lowest_form_A": [[1.26, 0.14, 0.59], [0.0, 2.31, 0.65], [1.26, 4.42, 1.07], [0.0, 6.72, 1.41], [1.26, 8.96, 1.5], [1.26, 3.03, 22.61], [0.0, 0.79, 22.69], [1.26, 10.34, 23.04], [0.0, 8.24, 23.46], [1.26, 6.07, 23.52], [3.79, 0.14, 0.59], [2.53, 2.31, 0.65], [3.79, 4.42, 1.07], [2.53, 6.72, 1.41], [3.79, 8.96, 1.5], [3.79, 3.03, 22.61], [2.53, 0.79, 22.69], [3.79, 10.34, 23.04], [2.53, 8.24, 23.46], [3.79, 6.07, 23.52], [6.32, 0.14, 0.59], [5.06, 2.31, 0.65], [6.32, 4.42, 1.07], [5.06, 6.72, 1.41], [6.32, 8.96, 1.5], [6.32, 3.03, 22.61], [5.06, 0.79, 22.69], [6.32, 10.34, 23.04], [5.06, 8.24, 23.46], [6.32, 6.07, 23.52], [8.85, 0.14, 0.59], [7.58, 2.31, 0.65], [8.85, 4.42, 1.07], [7.58, 6.72, 1.41], [8.85, 8.96, 1.5], [8.85, 3.03, 22.61], [7.58, 0.79, 22.69], [8.85, 10.34, 23.04], [7.58, 8.24, 23.46], [8.85, 6.07, 23.52], [-0.0, 10.95, 2.37], [1.26, 1.32, 2.7], [0.0, 3.47, 3.0], [1.26, 5.66, 3.32], [0.0, 7.89, 3.59], [1.26, 9.94, 4.2], [0.0, 0.25, 4.61], [1.26, 2.44, 4.94], [0.0, 4.61, 5.24], [1.26, 6.8, 5.56], [0.0, 8.9, 6.05], [1.26, 11.04, 6.51], [0.0, 1.38, 6.85], [1.26, 3.56, 7.18], [0.01, 5.73, 7.5], [1.26, 7.88, 7.92], [-0.01, 9.96, 8.43], [1.26, 0.31, 8.76], [0.01, 2.51, 9.1], [1.26, 4.68, 9.49], [0.04, 6.84, 9.8], [1.26, 8.94, 10.42], [-0.0, 11.11, 10.61], [1.27, 1.52, 11.01], [0.01, 3.62, 11.43], [1.26, 11.67, 12.63], [0.03, 9.47, 12.66], [0.03, 5.14, 13.43], [1.27, 2.88, 13.56], [-0.0, 0.88, 14.4], [1.26, 10.53, 14.73], [0.02, 8.37, 14.98], [1.26, 6.2, 15.3], [0.0, 3.97, 15.62], [1.26, 1.91, 16.22], [0.0, 11.62, 16.65], [1.26, 9.43, 16.94], [0.0, 7.26, 17.24], [1.26, 5.07, 17.56], [0.0, 2.95, 18.07], [1.26, 0.84, 18.57], [0.0, 10.51, 18.88], [1.26, 8.33, 19.17], [0.0, 6.15, 19.48], [1.26, 4.0, 19.91], [0.0, 1.94, 20.52], [1.26, 11.57, 20.8], [0.0, 9.38, 21.12], [1.26, 7.23, 21.4], [0.0, 5.02, 21.74], [2.53, 10.95, 2.37], [3.79, 1.32, 2.69], [2.53, 3.47, 3.0], [3.79, 5.66, 3.31], [2.53, 7.89, 3.59], [3.79, 9.94, 4.2], [2.52, 0.25, 4.61], [3.79, 2.43, 4.92], [2.53, 4.61, 5.24], [3.79, 6.8, 5.55], [2.53, 8.91, 6.05], [3.8, 11.04, 6.52], [2.52, 1.38, 6.85], [3.8, 3.54, 7.15], [2.52, 5.73, 7.5], [3.78, 7.86, 7.92], [2.54, 9.96, 8.43], [3.78, 0.32, 8.75], [2.52, 2.51, 9.1], [3.79, 4.64, 9.37], [2.49, 6.84, 9.81], [3.8, 8.87, 10.51], [2.53, 11.11, 10.62], [3.79, 1.51, 11.0], [2.52, 3.62, 11.43], [3.77, 5.76, 11.48], [3.79, 11.66, 12.63], [2.5, 9.47, 12.66], [3.77, 7.41, 13.12], [2.5, 5.14, 13.43], [3.79, 2.89, 13.56], [2.53, 0.88, 14.4], [3.78, 10.51, 14.73], [2.5, 8.37, 14.98], [3.79, 6.19, 15.35], [2.53, 3.97, 15.62], [3.79, 1.91, 16.22], [2.53, 11.62, 16.65], [3.79, 9.43, 16.95], [2.52, 7.26, 17.24], [3.79, 5.06, 17.57], [2.53, 2.95, 18.07], [3.79, 0.84, 18.58], [2.53, 10.51, 18.88], [3.79, 8.33, 19.18], [2.53, 6.15, 19.48], [3.79, 4.0, 19.92], [2.53, 1.95, 20.52], [3.79, 11.58, 20.8], [2.53, 9.38, 21.12], [3.79, 7.23, 21.41], [2.53, 5.01, 21.74], [5.06, 10.95, 2.37], [6.32, 1.32, 2.69], [5.06, 3.46, 2.99], [6.32, 5.66, 3.3], [5.06, 7.89, 3.59], [6.32, 9.94, 4.21], [5.05, 0.25, 4.6], [6.32, 2.43, 4.92], [5.06, 4.61, 5.22], [6.32, 6.8, 5.53], [5.05, 8.9, 6.06], [6.32, 11.03, 6.53], [5.06, 1.36, 6.84], [6.32, 3.54, 7.14], [5.06, 5.72, 7.46], [6.32, 7.86, 7.9], [5.06, 9.94, 8.46], [6.32, 0.31, 8.74], [5.06, 2.49, 9.08], [6.32, 4.63, 9.36], [5.05, 6.84, 9.72], [6.32, 8.84, 10.53], [5.06, 11.08, 10.63], [6.32, 1.52, 11.0], [5.05, 3.61, 11.41], [6.32, 5.77, 11.47], [6.32, 11.67, 12.64], [5.05, 9.51, 12.68], [6.32, 7.42, 13.13], [5.05, 5.12, 13.47], [6.32, 2.89, 13.56], [5.06, 0.89, 14.39], [6.32, 10.52, 14.74], [5.05, 8.38, 15.03], [6.32, 6.19, 15.35], [5.06, 3.96, 15.64], [6.32, 1.9, 16.22], [5.05, 11.61, 16.65], [6.32, 9.43, 16.96], [5.06, 7.25, 17.26], [6.32, 5.06, 17.58], [5.06, 2.95, 18.07], [6.32, 0.84, 18.58], [5.06, 10.51, 18.88], [6.32, 8.33, 19.19], [5.06, 6.15, 19.49], [6.32, 4.0, 19.92], [5.06, 1.94, 20.52], [6.32, 11.58, 20.8], [5.06, 9.38, 21.12], [6.32, 7.23, 21.41], [5.06, 5.01, 21.74], [7.58, 10.95, 2.37], [8.85, 1.32, 2.69], [7.58, 3.46, 2.99], [8.85, 5.66, 3.31], [7.59, 7.89, 3.59], [8.85, 9.94, 4.2], [7.59, 0.25, 4.6], [8.85, 2.43, 4.92], [7.58, 4.61, 5.22], [8.85, 6.8, 5.55], [7.59, 8.9, 6.06], [8.84, 11.04, 6.52], [7.59, 1.36, 6.84], [8.85, 3.54, 7.15], [7.59, 5.72, 7.45], [8.86, 7.86, 7.92], [7.58, 9.94, 8.46], [8.86, 0.32, 8.75], [7.59, 2.49, 9.08], [8.85, 4.63, 9.37], [7.59, 6.84, 9.72], [8.85, 8.86, 10.51], [7.58, 11.08, 10.63], [8.86, 1.51, 11.0], [7.59, 3.61, 11.41], [8.87, 5.76, 11.48], [8.86, 11.66, 12.63], [7.59, 9.51, 12.68], [8.87, 7.41, 13.12], [7.59, 5.12, 13.47], [8.85, 2.89, 13.56], [7.59, 0.89, 14.4], [8.86, 10.51, 14.73], [7.59, 8.38, 15.03], [8.85, 6.19, 15.35], [7.58, 3.96, 15.64], [8.85, 1.91, 16.22], [7.59, 11.61, 16.65], [8.86, 9.43, 16.95], [7.58, 7.25, 17.26], [8.85, 5.06, 17.57], [7.58, 2.95, 18.07], [8.85, 0.84, 18.58], [7.59, 10.51, 18.88], [8.85, 8.33, 19.18], [7.59, 6.15, 19.49], [8.85, 4.0, 19.92], [7.59, 1.94, 20.52], [8.85, 11.57, 20.8], [7.59, 9.38, 21.12], [8.85, 7.23, 21.41], [7.59, 5.01, 21.74], [1.26, 7.1, 12.25]], "top_of_the_easiest_route_A": [[1.26, 0.14, 0.59], [0.0, 2.31, 0.65], [1.26, 4.42, 1.07], [0.0, 6.72, 1.41], [1.26, 8.96, 1.5], [1.26, 3.03, 22.61], [0.0, 0.79, 22.69], [1.26, 10.34, 23.04], [0.0, 8.24, 23.46], [1.26, 6.07, 23.52], [3.79, 0.14, 0.59], [2.53, 2.31, 0.65], [3.79, 4.42, 1.07], [2.53, 6.72, 1.41], [3.79, 8.96, 1.5], [3.79, 3.03, 22.61], [2.53, 0.79, 22.69], [3.79, 10.34, 23.04], [2.53, 8.24, 23.46], [3.79, 6.07, 23.52], [6.32, 0.14, 0.59], [5.06, 2.31, 0.65], [6.32, 4.42, 1.07], [5.06, 6.72, 1.41], [6.32, 8.96, 1.5], [6.32, 3.03, 22.61], [5.06, 0.79, 22.69], [6.32, 10.34, 23.04], [5.06, 8.24, 23.46], [6.32, 6.07, 23.52], [8.85, 0.14, 0.59], [7.58, 2.31, 0.65], [8.85, 4.42, 1.07], [7.58, 6.72, 1.41], [8.85, 8.96, 1.5], [8.85, 3.03, 22.61], [7.58, 0.79, 22.69], [8.85, 10.34, 23.04], [7.58, 8.24, 23.46], [8.85, 6.07, 23.52], [0.0, 10.94, 2.36], [1.26, 1.3, 2.7], [0.0, 3.44, 2.99], [1.26, 5.65, 3.3], [0.0, 7.88, 3.58], [1.26, 9.93, 4.19], [-0.0, 0.22, 4.63], [1.26, 2.4, 4.93], [0.0, 4.58, 5.21], [1.27, 6.78, 5.51], [0.0, 8.89, 6.03], [1.26, 11.0, 6.54], [0.0, 1.34, 6.87], [1.27, 3.52, 7.14], [0.0, 5.7, 7.43], [1.27, 7.85, 7.86], [-0.0, 9.89, 8.48], [1.24, 0.3, 8.85], [0.0, 2.54, 9.06], [1.28, 4.65, 9.35], [-0.0, 6.83, 9.67], [1.26, 8.79, 10.57], [0.0, 11.06, 10.64], [-0.0, 3.79, 11.39], [1.29, 5.86, 11.46], [1.26, 11.69, 12.65], [0.0, 9.53, 12.7], [1.27, 7.46, 13.16], [-0.0, 5.19, 13.47], [1.25, 2.92, 13.54], [0.0, 0.92, 14.36], [1.26, 10.56, 14.76], [0.0, 8.42, 15.06], [1.27, 6.22, 15.36], [0.0, 4.0, 15.63], [1.26, 1.93, 16.21], [0.0, 11.65, 16.66], [1.27, 9.46, 16.98], [0.0, 7.28, 17.27], [1.27, 5.09, 17.58], [0.0, 2.97, 18.06], [1.26, 0.86, 18.58], [0.0, 10.53, 18.9], [1.26, 8.35, 19.19], [-0.0, 6.16, 19.5], [1.26, 4.01, 19.91], [0.0, 1.96, 20.52], [1.26, 11.59, 20.81], [0.0, 9.38, 21.12], [1.26, 7.24, 21.41], [0.0, 5.02, 21.74], [2.53, 10.95, 2.37], [3.79, 1.3, 2.7], [2.53, 3.44, 2.99], [3.79, 5.64, 3.3], [2.53, 7.88, 3.58], [3.79, 9.94, 4.19], [2.53, 0.22, 4.63], [3.79, 2.4, 4.93], [2.53, 4.58, 5.21], [3.8, 6.78, 5.51], [2.53, 8.9, 6.03], [3.79, 11.01, 6.56], [2.52, 1.33, 6.88], [3.79, 3.49, 7.15], [2.54, 5.69, 7.42], [3.8, 7.84, 7.85], [2.54, 9.9, 8.48], [3.78, 0.26, 8.77], [2.5, 2.46, 9.12], [3.79, 4.58, 9.36], [2.54, 6.82, 9.66], [3.78, 8.76, 10.58], [2.51, 11.02, 10.64], [3.76, 1.49, 11.0], [2.49, 3.59, 11.4], [3.8, 5.76, 11.46], [2.54, 9.55, 12.7], [3.79, 7.44, 13.11], [2.52, 5.15, 13.46], [3.79, 2.92, 13.55], [2.53, 0.93, 14.39], [3.79, 10.59, 14.72], [2.54, 8.43, 15.04], [3.79, 6.22, 15.34], [2.53, 3.99, 15.63], [3.79, 1.94, 16.23], [2.53, 11.65, 16.66], [3.8, 9.47, 16.96], [2.53, 7.28, 17.27], [3.79, 5.09, 17.57], [2.53, 2.97, 18.07], [3.79, 0.86, 18.58], [2.53, 10.53, 18.89], [3.79, 8.35, 19.18], [2.53, 6.17, 19.49], [3.79, 4.01, 19.91], [2.53, 1.96, 20.53], [3.79, 11.59, 20.8], [2.53, 9.39, 21.12], [3.79, 7.24, 21.41], [2.53, 5.02, 21.74], [5.06, 10.95, 2.37], [6.32, 1.3, 2.7], [5.06, 3.44, 2.99], [6.32, 5.64, 3.3], [5.06, 7.88, 3.58], [6.32, 9.94, 4.19], [5.06, 0.22, 4.62], [6.32, 2.4, 4.93], [5.06, 4.58, 5.22], [6.32, 6.78, 5.51], [5.06, 8.9, 6.02], [6.32, 11.01, 6.56], [5.06, 1.32, 6.85], [6.32, 3.5, 7.15], [5.06, 5.68, 7.44], [6.32, 7.84, 7.85], [5.06, 9.88, 8.47], [6.33, 0.26, 8.77], [5.06, 2.44, 9.1], [6.32, 4.58, 9.36], [5.06, 6.8, 9.67], [6.33, 8.75, 10.59], [5.06, 10.91, 10.65], [6.36, 1.49, 11.0], [5.06, 3.58, 11.41], [6.32, 5.76, 11.45], [6.36, 11.77, 12.56], [5.06, 9.55, 12.72], [6.32, 7.44, 13.11], [5.06, 5.15, 13.46], [6.33, 2.92, 13.55], [5.06, 0.92, 14.4], [6.32, 10.58, 14.72], [5.06, 8.43, 15.02], [6.32, 6.22, 15.34], [5.06, 3.99, 15.63], [6.32, 1.94, 16.23], [5.06, 11.65, 16.64], [6.32, 9.47, 16.96], [5.06, 7.28, 17.26], [6.32, 5.09, 17.57], [5.06, 2.97, 18.07], [6.32, 0.86, 18.58], [5.06, 10.54, 18.88], [6.32, 8.35, 19.18], [5.06, 6.17, 19.49], [6.32, 4.01, 19.91], [5.06, 1.96, 20.53], [6.32, 11.59, 20.8], [5.06, 9.39, 21.12], [6.32, 7.24, 21.41], [5.06, 5.02, 21.74], [7.58, 10.95, 2.37], [8.85, 1.3, 2.7], [7.58, 3.44, 2.99], [8.85, 5.65, 3.3], [7.58, 7.88, 3.58], [8.85, 9.93, 4.19], [7.58, 0.22, 4.63], [8.85, 2.4, 4.93], [7.58, 4.58, 5.21], [8.85, 6.78, 5.51], [7.58, 8.9, 6.03], [8.85, 11.0, 6.54], [7.6, 1.33, 6.88], [8.84, 3.52, 7.14], [7.58, 5.69, 7.42], [8.85, 7.85, 7.86], [7.57, 9.89, 8.48], [8.87, 0.3, 8.85], [7.62, 2.46, 9.12], [8.83, 4.65, 9.35], [7.57, 6.83, 9.66], [8.85, 8.79, 10.57], [7.61, 11.01, 10.64], [8.81, -0.08, 12.56], [7.62, 3.59, 11.4], [8.82, 5.86, 11.46], [8.86, 11.69, 12.65], [7.58, 9.55, 12.71], [8.85, 7.46, 13.16], [7.59, 5.15, 13.46], [8.86, 2.92, 13.53], [7.58, 0.93, 14.39], [8.85, 10.56, 14.76], [7.57, 8.43, 15.04], [8.85, 6.22, 15.36], [7.59, 3.99, 15.63], [8.85, 1.93, 16.21], [7.58, 11.65, 16.66], [8.85, 9.46, 16.98], [7.58, 7.28, 17.27], [8.85, 5.09, 17.58], [7.59, 2.97, 18.07], [8.85, 0.86, 18.57], [7.58, 10.53, 18.89], [8.85, 8.35, 19.19], [7.58, 6.17, 19.49], [8.85, 4.01, 19.91], [7.58, 1.96, 20.53], [8.85, 11.59, 20.81], [7.58, 9.39, 21.12], [8.85, 7.24, 21.41], [7.58, 5.02, 21.74], [0.02, 1.46, 11.2]]}, "notes_on_the_results": {"doubts": ["For Al as an interstitial, or on a site beside an interstitial Cu atom, at the boundary: its highest hop along [11-3] moves 4 atoms at once, by 9.0 Å in all, in a cell only 10.1 Å wide, so its barrier may depend on that width."]}, "run_times": ["search for forms and paths on the learned potential PET-MAD, 17 runs (107 to 249 atoms): 3 to 5,005 s each on 8 vCPUs (AMD EPYC, Intel Xeon).", "search for forms and paths on the learned potential PET-MAD, 2 runs (247 to 249 atoms): 4,476 to 4,604 s each on 16 vCPUs (AMD EPYC, Intel Xeon).", "r²SCAN relaxations of forms, paths and saddles in the DFT code, 46 runs (247 to 249 atoms): 188 to 4,376 s each on 16 vCPUs (AMD EPYC, AMD EPYC 9755, Intel Xeon, Intel Xeon 6975P-C).", "r²SCAN single point, with a search for lower electronic states, in the DFT code, 16 runs (107 to 248 atoms): 43 to 84 s each on one H100.", "PBEsol stresses of the perfect crystal, for its lattice, in the DFT code (1 atoms): 4 s on 16 vCPUs (AMD EPYC).", "PBEsol single point, with a search for lower electronic states, in the DFT code, 11 runs (247 to 249 atoms): 37 to 45 s each on one H100.", "RPBE stresses of the perfect crystal, for its lattice, in the DFT code (1 atoms): 5 s on 16 vCPUs (AMD EPYC).", "RPBE single point, with a search for lower electronic states, in the DFT code, 11 runs (247 to 249 atoms): 40 to 60 s each on one H100.", "r²SCAN single point, with a search for lower electronic states, in the DFT code, 9 runs (249 atoms): 937 to 2,080 s each on 32 vCPUs (AMD EPYC, Intel Xeon, Intel Xeon 6975P-C).", "r²SCAN single point, with a search for lower electronic states, in the DFT code, 5 runs (107 to 248 atoms): 30 to 76 s each on one H200.", "PBEsol single point, with a search for lower electronic states, in the DFT code (248 atoms): 39 s on one H200.", "RPBE single point, with a search for lower electronic states, in the DFT code (248 atoms): 40 s on one H200.", "r²SCAN relaxations of forms, paths and saddles in the DFT code, 8 runs (107 to 108 atoms): 97 to 443 s each on 8 vCPUs (AMD EPYC).", "PBEsol single point, with a search for lower electronic states, in the DFT code, 5 runs (107 to 108 atoms): 311 to 351 s each on 8 vCPUs (AMD EPYC).", "RPBE single point, with a search for lower electronic states, in the DFT code, 5 runs (107 to 108 atoms): 339 to 349 s each on 8 vCPUs (AMD EPYC).", "r²SCAN single point, with a search for lower electronic states, in the DFT code (108 atoms): 371 s on 16 vCPUs (AMD EPYC)."]}